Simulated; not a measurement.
{"subject": "a clean grain boundary", "material": "TaN (WC type)", "boundary": "(41-53) twin boundary", "method": "Plane-wave PAW DFT in our DFT code, at 0 K, without vibrations or spin–orbit coupling. The cell is a periodic bicrystal of 100 atoms, with two equivalent boundaries about 13 Å apart. r²SCAN relaxed its atoms (to 0.01 eV/Å, from a shaken start in place of the program's test for saddles) and its third vector, with the other two held at r²SCAN's bulk lattice. The boundary's energy is the bicrystal's excess over the perfect crystal, on the same k-points in the plane. The work of separation is the energy to part one boundary into two faces in the same repeat, so it has no plastic work and no larger reconstruction. The faces are as the cut leaves them, and may keep part of the boundary. r²SCAN relaxed the faces on a coarser mesh, and their energy is on the bicrystal's. The values in PBEsol and RPBE are single points on r²SCAN's structures, scaled evenly to each method's own bulk volume. The bicrystal's mesh has 76 k-points, a Gaussian smearing of 0.15 eV is extrapolated to none, and the smooth cutoff's middle is 510 eV in r²SCAN, 480 eV in PBEsol and 480 eV in RPBE. The search for lower electronic states was on for these energies.", "search": "Potentials only proposed the structures. 3,133 trials, many with annealing, varied the grains' slide and the boundary's number of atoms, in repeats of up to 2 coincidence cells, at the crystal's own composition. Most ran on the learned potential NEP89, and the learned potential PET-MAD ranked the best. The first two searches, which were independent, ended on the same energy. r²SCAN relaxed 3 candidates, and this is the lowest that ended soundly, or the simplest within 0.003 J/m² plus 0.7% of it. The cut is the weakest that the potential found among 85 flat and wavy ones, with the two weakest compared in r²SCAN.", "lab_check": "Our energies of conducting compounds' boundaries have no lab check, as we found no usable measurement.", "our_tests": "These are of samples from all our crystals. Of 62 boundaries searched again, about three times as long and from other seeds, 4 fell by 3 to 5% in energy and no other by over 1%. In 30, grains 1.7 times as thick changed the energy by 1.3% on average (at most 6.5%), and the excess volume by 0.03 Å (10% of its mean). Relaxing 13 again, with no symmetry and the program's own tolerances and test for saddles, left 12 within 0.5%, while one grain of the other transformed. On six, VASP's r²SCAN was within 3% of our DFT code's in the work of separation, and in the energy within 4%, or 0.003 J/m² for a twin of 0.02.", "doubts": ["Its work of separation is an upper bound, as a larger repeat or a further search may find a weaker cut.", "Some of these results are doubtful; see the notes after them."], "geometry": {"relation": "The upper grain is the lower one turned by 180° about the boundary's normal.", "disorientation_deg": 63, "lower_grain's_directions": {"x": "[1-10-1]"}, "r²SCAN_lattice_constants_A": [2.937, 2.937, 2.885], "in_series": ["twins by 180° about the boundary's normal"]}, "boundary_energy_J_m2": {"r²SCAN": 3.123, "PBEsol": 3.183, "RPBE": 2.585}, "r²SCAN_plain_faces": {"about": "r²SCAN relaxed the perfect crystal's slab, 14 Å thick or more and in its smallest repeat, at the flat cut on this plane that the potential found weakest. Where the grains' planes differ, it's the mean of their two slabs. The work to those faces is the work of that cleaving less the boundary's energy.", "work_of_cleaving_the_perfect_crystal_J_m2": 6.71, "work_of_separation_to_those_faces_J_m2": 3.58}, "r²SCAN_form": {"about": "A bond joins unlike atoms within 2.78 Å, so any between like atoms go uncounted. An atom is disturbed if its nearest shells, of twelve or more atoms, lie, as a root mean square, over a tenth of the shortest bond from their places in either grain. A hole's radius is the distance from its middle to the nearest nucleus. Counts are for one boundary.", "excess_volume_A3_per_A2": 0.77, "repeat_in_coincidence_cells": 1, "repeat's_area_A2": 44.8, "the_boundary's_plane_is": "no mirror or glide plane", "disturbed_atoms_per_nm2": 62.5, "net_bonds_missing_per_nm2": 29.0, "bonds_cut_in_separation_per_nm2": 13.4, "shortest_distances_A": {"bicrystal": {"N–N": 2.58, "N–Ta": 1.96, "Ta–Ta": 2.74}, "bulk": {"N–N": 2.88, "N–Ta": 2.23, "Ta–Ta": 2.88}}, "roomiest_hole's_radius_A": {"bicrystal": 2.22, "bulk": 1.84}}, "r²SCAN_sites": {"about": "The 12 most disturbed of the boundary's unlike sites, and then the bulk's.", "columns": ["element", "height_over_the_boundary_A", "in_each_repeat", "bonds", "shortest_bond_A", "mean_bond_A", "voronoi_volume_A3", "bader_charge_e"], "rows": [["Ta", 0.7, 1, 3, 1.96, 2.05, 15.2, 1.36], ["Ta", -0.43, 1, 3, 2.0, 2.03, 14.6, 1.43], ["N", -0.22, 1, 5, 2.06, 2.18, 11.8, -1.75], ["N", -1.21, 1, 5, 2.0, 2.19, 11.6, -1.66], ["N", 0.76, 1, 4, 1.96, 2.05, 12.0, -1.64], ["Ta", -0.35, 1, 4, 2.11, 2.18, 13.8, 1.35], ["Ta", -0.76, 1, 5, 2.12, 2.23, 12.8, 1.63], ["N", 1.32, 1, 5, 2.03, 2.12, 10.4, -1.67], ["Ta", 0.81, 1, 5, 2.08, 2.25, 12.9, 1.39], ["N", -1.75, 1, 5, 2.08, 2.12, 10.9, -1.71], ["N", 1.43, 1, 5, 2.11, 2.23, 12.6, -1.71], ["Ta", 1.28, 1, 5, 2.06, 2.19, 12.9, 1.62], ["Ta", "bulk", null, 6, 2.23, 2.23, 10.8, 1.66], ["N", "bulk", null, 6, 2.23, 2.23, 10.8, -1.66]]}, "r²SCAN_other_forms": [{"repeat_in_coincidence_cells": 1, "boundary_energy_J_m2": 3.47, "excess_volume_A3_per_A2": 0.74}, {"repeat_in_coincidence_cells": 1, "boundary_energy_J_m2": 3.486, "excess_volume_A3_per_A2": 0.77}], "r²SCAN_structure": {"about": "The relaxed bicrystal, in Cartesian Å. One boundary lies at z = 12.79, and the other at about 0.", "cell": [[5.847, 0.0, 0.0], [0.634, 7.665, 0.0], [0.0, 0.0, 25.573]], "atoms": ["Ta 0.82 4.12 0.70", "N 4.78 4.65 0.76", "Ta 4.94 6.77 0.81", "Ta 2.30 1.16 1.28", "N 2.93 6.65 1.32", "N 0.05 0.54 1.43", "N 3.47 2.61 2.18", "Ta 3.54 4.77 2.31", "N 1.44 4.51 2.62", "Ta 1.40 6.69 2.75", "N 5.07 6.34 3.01", "Ta 4.43 0.99 3.20", "N 2.21 0.60 3.50", "Ta 2.12 2.78 3.77", "N 5.83 2.43 4.08", "Ta 5.82 4.63 4.21", "N 3.63 4.31 4.46", "Ta 3.62 6.54 4.69", "N 1.41 6.19 4.93", "Ta 0.75 0.74 5.18", "N 4.42 0.40 5.40", "Ta 4.40 2.60 5.67", "N 2.21 2.26 5.92", "Ta 2.17 4.48 6.15", "N 5.84 4.15 6.38", "Ta 5.81 6.35 6.62", "N 3.63 6.02 6.86", "Ta 2.98 0.55 7.11", "N 0.79 0.21 7.34", "Ta 0.77 2.43 7.59", "N 4.42 2.10 7.83", "Ta 4.39 4.32 8.08", "N 2.19 3.97 8.32", "Ta 2.18 6.16 8.57", "N 5.84 5.82 8.81", "Ta 5.19 0.40 9.02", "N 3.02 0.03 9.27", "Ta 3.00 2.28 9.54", "N 0.85 1.92 9.64", "Ta 0.71 4.06 10.01", "N 4.40 3.89 10.17", "Ta 4.41 5.98 10.53", "N 2.24 5.69 10.75", "Ta 1.49 0.24 10.88", "N 5.93 7.43 11.04", "N 2.83 1.79 11.58", "Ta 2.91 3.87 12.03", "Ta 4.56 1.19 12.36", "Ta 0.87 6.03 12.44", "N 4.62 5.16 12.57", "Ta 5.66 3.55 13.49", "N 1.71 3.02 13.55", "Ta 1.54 0.90 13.59", "Ta 4.18 6.51 14.07", "N 3.55 1.01 14.11", "N 6.43 7.12 14.22", "N 3.02 5.05 14.97", "Ta 2.94 2.90 15.10", "N 5.04 3.16 15.41", "Ta 5.08 0.97 15.54", "N 1.42 1.33 15.80", "Ta 2.05 6.67 15.98", "N 4.27 7.07 16.29", "Ta 4.36 4.89 16.55", "N 0.65 5.24 16.86", "Ta 0.66 3.04 17.00", "N 2.85 3.36 17.24", "Ta 2.86 1.13 17.47", "N 5.07 1.48 17.72", "Ta 5.73 6.93 17.97", "N 2.06 7.27 18.19", "Ta 2.08 5.06 18.46", "N 4.27 5.40 18.70", "Ta 4.31 3.18 18.93", "N 0.64 3.51 19.17", "Ta 0.67 1.31 19.41", "N 2.85 1.65 19.64", "Ta 3.50 7.11 19.90", "N 5.70 7.46 20.13", "Ta 5.71 5.24 20.37", "N 2.06 5.57 20.62", "Ta 2.10 3.35 20.86", "N 4.29 3.70 21.10", "Ta 4.30 1.50 21.35", "N 0.64 1.85 21.59", "Ta 1.29 7.27 21.81", "N 3.46 7.63 22.06", "Ta 3.49 5.38 22.33", "N 5.63 5.74 22.42", "Ta 5.78 3.61 22.80", "N 2.08 3.78 22.95", "Ta 2.08 1.69 23.31", "N 4.24 1.98 23.54", "Ta 4.99 7.43 23.67", "N 0.55 0.24 23.83", "N 3.66 5.88 24.36", "Ta 3.57 3.79 24.81", "Ta 1.92 6.48 25.15", "Ta 5.62 1.63 25.22", "N 1.87 2.50 25.36"]}, "notes_on_the_results": {"doubts": ["Few or none of the search's random starts led straight to this form, so a lower one may well exist.", "In r²SCAN, PBEsol and RPBE the cleaved cell is spin-polarised."]}, "run_times": ["search for the boundary's low forms, on the learned potential NEP89 (in LAMMPS) and the learned potential PET-MAD, 4 runs: 1,184 to 1,538 s each on 16 vCPUs (AMD EPYC).", "r²SCAN relaxation of the bulk, in our DFT code (2 atoms): 33 s on 16 vCPUs (AMD EPYC).", "r²SCAN relaxation of one form of the boundary, with single points of it and of the perfect crystal, in our DFT code, 3 runs (100 atoms): 1,503 to 2,196 s each on 16 vCPUs (AMD EPYC 9755, Intel Xeon 6975P-C).", "r²SCAN single points of the bicrystal and the perfect crystal, in our DFT code (100 atoms): 2,587 s on 32 vCPUs (AMD EPYC 9755).", "search for the weakest cut, on the learned potential PET-MAD (100 atoms): 99 s on 16 vCPUs (AMD EPYC).", "r²SCAN relaxation and single point of the cleaved cell, in our DFT code, 2 runs (100 atoms): 7,911 to 9,486 s each on 32 vCPUs (AMD EPYC, Intel Xeon).", "PBEsol relaxation of the bulk, in our DFT code (2 atoms): 27 s on 16 vCPUs (AMD EPYC).", "PBEsol single points of the bicrystal and the perfect crystal, in our DFT code (100 atoms): 43 s on one H100.", "PBEsol single point of the cleaved cell, in our DFT code (100 atoms): 90 s on one H100.", "RPBE relaxation of the bulk, in our DFT code (2 atoms): 26 s on 16 vCPUs (AMD EPYC).", "RPBE single points of the bicrystal and the perfect crystal, in our DFT code (100 atoms): 47 s on one H100.", "RPBE single point of the cleaved cell, in our DFT code (100 atoms): 81 s on one H100.", "r²SCAN single points of the bicrystal and the perfect crystal, in our DFT code, 2 runs (100 atoms): 81 to 96 s each on one H100.", "search for the perfect crystal's weakest flat cut, on the learned potential PET-MAD (60 atoms): 33 s on 8 vCPUs (AMD EPYC).", "r²SCAN relaxation and single point of the cleaved cell, in our DFT code (60 atoms): 210 s on one H100."]}